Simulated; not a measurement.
{"property": "wetting of a surface by a metal: the energies of its first pseudomorphic layers", "metal": "Pd", "substrate": "Pt(100)", "series": ["Whole layers on Pt(100), by the metal", "Whole layers of Pd, by the substrate"], "slab": "The slab was cut from the bulk crystal, and its lowest 2 atoms are held. Its cell has 9 atoms.", "method": "Plane-wave PAW DFT, with a dipole correction, a 17×17 k-mesh and 0.15 eV of Gaussian smearing, from which the energies are extrapolated to none. r²SCAN+rVV10 (cutoff 570 eV) chose the structures. PBEsol (420 eV), rev-vdW-DF2 (420 eV) and RPBE (420 eV) relaxed those again wherever they give a value, with no wider search. Each of these has its own lattice constant. In the DFT code each final energy had a search for lower electronic states with collinear spins, which doesn't try every magnetic order. There is no spin–orbit, zero-point or thermal term, and no vibrations were calculated. The free atom is in each method's lowest state, which needn't be the real atom's.", "search": "Each layer has one atom in the face's smallest cell. It was relaxed from each deep hollow of the best stack so far. Each method then relaxed the best again from a shifted start with no symmetry, while the other places may be saddles. The buried layer began as the first, with its atom and the substrate's top one swapped. The face's smallest cell allows nothing with a longer period, such as a slightly denser or looser layer, a dislocation, a ripple, or an alloy or antiferromagnetic order within a layer, any of which could lie lower. The clean face is unreconstructed too, which favours wetting where the real one reconstructs.", "definitions": "A layer's energy is the best stack's with it less the best without it, for each atom, over the unstrained bulk metal. If the first is negative, a whole layer is lower than large islands on this bare surface, so the metal wets it in equilibrium. If it's positive, this pseudomorphic layer alone doesn't wet.", "known_errors": "This method missed our own mark against measurements. In r²SCAN+rVV10 the first layer's sign gave the observed growth in 29 of 35 pairs, and wrongly said 'wets' in 1 and 'does not wet' in 5, while guessing that metals alone are wetted gets 29. Most of the latter misses are cobalt's. Real growth needn't be in equilibrium, and no nitride or carbide was among those pairs. On twelve of their own faces, metals' layers, which should be zero, were within 0.04 eV of it (about 1% of their cohesive energies). The smallest cell can hold a layer that isn't stable. Growing a stack layer by layer can miss a lower one. ", "doubts": ["Bulk Pd is magnetic in r²SCAN+rVV10 and RPBE, which the real metal isn't.", "Some of these results are doubtful; see the notes after them."], "layers'_energies_over_the_bulk_metal_eV": {"layer 1": {"r²SCAN+rVV10": -0.2, "PBEsol": -0.2, "rev-vdW-DF2": -0.19, "RPBE": -0.2}, "layer 2": {"r²SCAN+rVV10": -0.01, "PBEsol": 0.0, "rev-vdW-DF2": -0.01, "RPBE": -0.01}, "layer 3": {"r²SCAN+rVV10": 0.01, "PBEsol": 0.01, "rev-vdW-DF2": 0.01, "RPBE": 0.02}}, "agreement_on_the_sign": {"layer 1": "all 4 methods agree", "layer 2": "too close to tell, as a value is within 0.04 eV of zero", "layer 3": "too close to tell, as a value is within 0.04 eV of zero"}, "first_layer's_change_of_the_surface_energy_J_per_m2": {"r²SCAN+rVV10": -0.42, "PBEsol": -0.42, "rev-vdW-DF2": -0.4, "RPBE": -0.4}, "first_layer's_binding_against_free_atoms_eV": {"r²SCAN+rVV10": 4.64, "PBEsol": 4.64, "rev-vdW-DF2": 4.22, "RPBE": 3.29}, "first_layer_buried_under_the_substrate's_top_layer_over_lying_on_it_eV": {"r²SCAN+rVV10": 0.12, "PBEsol": 0.13, "rev-vdW-DF2": 0.12, "RPBE": 0.14}, "free_atom's_unpaired_electrons": {"r²SCAN+rVV10": 0.0, "PBEsol": 0.0, "rev-vdW-DF2": 0.0, "RPBE": 0.0}, "bulk_metal_cohesive_energy_eV": {"r²SCAN+rVV10": 4.44, "PBEsol": 4.44, "rev-vdW-DF2": 4.02, "RPBE": 3.09}, "in_r²SCAN+rVV10": {"surface_cell_ang": [[2.776, 0.0], [0.0, 2.776]], "bulk_metal": "fcc, with a = 3.890 Å", "principal_strains_of_the_layers_percent": {"against its own fcc (100)": [0.9, 0.9]}, "clean_slab": {"work_function_eV": 5.81}, "with 1 layer": {"neighbours_beneath_from_the_first_layer_up": ["4 Pt at 2.74 Å, and straight above Pt at a depth of 3.86 Å"], "bader_charges_from_the_first_layer_up_e": [0.02], "Hirshfeld_moments_from_the_first_layer_up_muB": [0.13], "top_layer's_d_band_centre_within_-10_to_8_eV_of_the_Fermi_level_eV": -1.9, "work_function_eV": 5.09, "atoms_ang": ["Pt 0.000 0.000 2.000", "Pt 1.388 1.388 3.963", "Pt -0.001 -0.001 5.909", "Pt 1.387 1.387 7.869", "Pt -0.002 -0.002 9.836", "Pt 1.386 1.386 11.807", "Pt -0.002 -0.002 13.773", "Pt 1.386 1.386 15.729", "Pt -0.002 -0.002 17.677", "Pd 1.386 1.386 19.590"]}, "with 2 layers": {"neighbours_beneath_from_the_first_layer_up": ["4 Pt at 2.75 Å, and straight above Pt at a depth of 3.89 Å", "4 Pd at 2.73 Å, and straight above Pt at a depth of 3.83 Å"], "bader_charges_from_the_first_layer_up_e": [0.1, -0.04], "Hirshfeld_moments_from_the_first_layer_up_muB": [0.29, 0.22], "top_layer's_d_band_centre_within_-10_to_8_eV_of_the_Fermi_level_eV": -1.74, "work_function_eV": 5.13, "atoms_ang": ["Pt 0.000 0.000 2.000", "Pt 1.388 1.388 3.963", "Pt 0.000 0.000 5.910", "Pt 1.388 1.388 7.871", "Pt 0.000 0.000 9.837", "Pt 1.388 1.388 11.804", "Pt 0.000 0.000 13.770", "Pt 1.388 1.388 15.734", "Pt 0.000 0.000 17.694", "Pd 1.388 1.388 19.624", "Pd 2.776 2.776 21.527"]}, "with 3 layers": {"neighbours_beneath_from_the_first_layer_up": ["4 Pt at 2.76 Å, and straight above Pt at a depth of 3.91 Å", "4 Pd at 2.74 Å, and straight above Pt at a depth of 3.86 Å", "4 Pd at 2.73 Å, and straight above Pd at a depth of 3.82 Å"], "bader_charges_from_the_first_layer_up_e": [0.07, 0.03, -0.04], "Hirshfeld_moments_from_the_first_layer_up_muB": [0.34, 0.38, 0.28], "top_layer's_d_band_centre_within_-10_to_8_eV_of_the_Fermi_level_eV": -1.75, "work_function_eV": 5.14, "atoms_ang": ["Pt 0.000 0.000 2.000", "Pt 1.388 1.388 3.963", "Pt 0.000 0.000 5.912", "Pt 1.388 1.388 7.874", "Pt 0.000 0.000 9.842", "Pt 1.388 1.388 11.809", "Pt 0.000 0.000 13.773", "Pt 1.388 1.388 15.735", "Pt 0.000 0.000 17.698", "Pd 1.388 1.388 19.643", "Pd 2.776 2.776 21.561", "Pd 4.164 4.164 23.460"]}, "with the buried layer": {"top_atoms_ang": ["Pt -0.001 -0.001 13.772", "Pt 1.387 1.387 15.736", "Pd -0.001 -0.001 17.674", "Pt 1.387 1.387 19.574"]}}, "notes_on_the_results": {"doubts": ["The program questioned the state or energy of the buried layer in r²SCAN+rVV10 (unconfirmed_state)."]}, "run_times": ["r²SCAN+rVV10 relaxation of a bulk metal in the DFT code, 2 runs (1 atoms): 10 to 12 s each on 8 vCPUs (AMD EPYC).", "r²SCAN+rVV10 relaxation of a clean slab (9 atoms): 249 s on 16 vCPUs (AMD EPYC).", "r²SCAN+rVV10 relaxation of whole layers, with the search for lower states, in the DFT code, 4 runs (10 to 12 atoms): 979 to 1,836 s each on 8 vCPUs (AMD EPYC).", "r²SCAN+rVV10 relaxation of whole layers from a shifted start, with no symmetry, in the DFT code, 8 runs (10 to 12 atoms): 373 to 858 s each on 8 vCPUs (AMD EPYC).", "PBEsol relaxation of a bulk metal in the DFT code, 2 runs (1 atoms): 7 s each on 8 vCPUs (AMD EPYC).", "PBEsol relaxation of a clean slab (9 atoms): 7 s on 16 vCPUs (AMD EPYC).", "PBEsol relaxation of whole layers, with the search for lower states, in the DFT code, 4 runs (10 to 12 atoms): 100 to 158 s each on 8 vCPUs (AMD EPYC).", "PBEsol relaxation of whole layers from a shifted start, with no symmetry, in the DFT code, 4 runs (10 to 12 atoms): 60 to 198 s each on 8 vCPUs (AMD EPYC).", "rev-vdW-DF2 relaxation of a bulk metal in the DFT code, 2 runs (1 atoms): 9 s each on 8 vCPUs (AMD EPYC).", "rev-vdW-DF2 relaxation of a clean slab (9 atoms): 7 s on 16 vCPUs (AMD EPYC).", "rev-vdW-DF2 relaxation of whole layers, with the search for lower states, in the DFT code, 4 runs (10 to 12 atoms): 129 to 147 s each on 8 vCPUs (AMD EPYC).", "rev-vdW-DF2 relaxation of whole layers from a shifted start, with no symmetry, in the DFT code, 4 runs (10 to 12 atoms): 59 to 120 s each on 8 vCPUs (AMD EPYC).", "RPBE relaxation of a bulk metal in the DFT code, 2 runs (1 atoms): 8 to 12 s each on 8 vCPUs (AMD EPYC).", "RPBE relaxation of a clean slab (9 atoms): 8 s on 16 vCPUs (AMD EPYC).", "RPBE relaxation of whole layers, with the search for lower states, in the DFT code, 4 runs (10 to 12 atoms): 130 to 213 s each on 8 vCPUs (AMD EPYC).", "RPBE relaxation of whole layers from a shifted start, with no symmetry, in the DFT code, 4 runs (10 to 12 atoms): 73 to 111 s each on 8 vCPUs (AMD EPYC).", "r²SCAN+rVV10 single point of a clean slab, with the search for lower states, in the DFT code (9 atoms): 249 s on 16 vCPUs (AMD EPYC).", "r²SCAN+rVV10 states of a free atom in the DFT code (1 atoms): 141 s on 8 vCPUs (AMD EPYC).", "PBEsol single point of a clean slab, with the search for lower states, in the DFT code (9 atoms): 45 s on 16 vCPUs (AMD EPYC).", "PBEsol states of a free atom in the DFT code (1 atoms): 14 s on 8 vCPUs (AMD EPYC).", "rev-vdW-DF2 single point of a clean slab, with the search for lower states, in the DFT code (9 atoms): 49 s on 16 vCPUs (AMD EPYC).", "rev-vdW-DF2 states of a free atom in the DFT code (1 atoms): 28 s on 8 vCPUs (AMD EPYC).", "RPBE single point of a clean slab, with the search for lower states, in the DFT code (9 atoms): 49 s on 16 vCPUs (AMD EPYC).", "RPBE states of a free atom in the DFT code (1 atoms): 18 s on 8 vCPUs (AMD EPYC)."]}